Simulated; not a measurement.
{"formula": "Eu2SbH", "space_group": "P4/nmm", "property": "magnetic ground state among collinear orders", "method": {"name": "r²SCAN", "program": "dft", "known_error": "On compounds whose moments are Eu's in our tests, it told rightly whether a magnet has a net moment or is an antiferromagnet in 40 of 65, gave a net moment to 25 of the 51 antiferromagnets, and gave moments to all 6 that have no magnetic order. Its competing phases and elements may have used any of our builds. Put on one zero, their energies agreed within 0.13 meV per atom in nine of ten, but about one magnetic run in fifty ended in another state."}, "notes": ["The moments are spins alone, and a site's is that within a sphere whose radius is about 0.4 of its atom's shortest bond.", "A label such as Eu1 counts that element's sites, in the structure's order.", "The values with spin–orbit coupling rest on a further run, with no atom moved and the spins started along c. All the others leave it out.", "The polarisation is averaged over about 0.1 eV.", "r²SCAN can make the volume of a compound of divalent Eu 5% too small.", "r²SCAN can choose the wrong magnetic order in a metal."], "caution": "Some of these results are doubtful; see the notes after them.", "structure": {"origin_choice": 2, "cell": {"a": 4.719, "c": 8.975}, "sites": [["Eu", "2a", 0.75, 0.25, 0], ["Eu", "2c", 0.25, 0.25, 0.3512], ["Sb", "2c", 0.25, 0.25, 0.7219], ["H", "2c", 0.25, 0.25, 0.0846]], "relaxed_in": "r²SCAN", "starting_structure": "a guess, made by putting other elements into another crystal's structure, and relaxing or resizing it with learned potentials"}, "values": {"magnetic_order": "ferromagnetic", "kind_of_order_is_decided_in_this_method": true, "net_moment_μB_per_formula_unit": 14.0, "magnetisation_T": 1.63, "site_moments_μB": {"Eu1": 6.69, "Eu2": 6.64, "Sb": -0.13}, "spin_polarisation_at_fermi_level_percent": 100, "whole_band_gap_of_the_insulating_spin_eV": 1.33, "with_spin_orbit": {"sizes_of_spin_moments_μB": {"Eu": 6.63}, "net_spin_moment_μB_per_formula_unit": 13.96}, "without_it_on_the_same_k_points": {"sizes_of_spin_moments_μB": {"Eu": 6.67}, "net_spin_moment_μB_per_formula_unit": 14.0}, "list_of_orders": [{"order": "parallel spins", "energy_meV_per_magnetic_atom": 0}, {"order": "spins opposed in none of the Eu1–Eu1 pairs at 3.34 Å, none of the Eu1–Eu2 pairs at 3.94 Å and all of the Eu2–Eu2 pairs at 4.27 Å", "energy_meV_per_magnetic_atom": 7.6}, {"order": "spins opposed in none of the Eu1–Eu1 pairs at 3.34 Å, half of the Eu1–Eu2 pairs at 3.94 Å and half of the Eu2–Eu2 pairs at 4.27 Å", "energy_meV_per_magnetic_atom": 15.1}, {"order": "spins opposed in all of the Eu1–Eu1 pairs at 3.34 Å, half of the Eu1–Eu2 pairs at 3.94 Å and none of the Eu2–Eu2 pairs at 4.27 Å", "energy_meV_per_magnetic_atom": 39}]}, "ground_state": {"method": "r²SCAN", "program": "dft", "energy_above_hull_meV_per_atom": 0}, "notes_on_the_results": {"notes": ["By their coarse meshes of k-points, the list's energies can be several meV off.", "This is the lowest state found from 13 collinear starts. The list's distances and energies, per Eu, are from rougher runs with fewer k-points, on the structure relaxed from parallel spins. With the full k-points, and relaxed only where that promised a gain, the best other state lies 7.8 meV per Eu higher. The list leaves out further states, from +21 up.", "It is a half-metal, with its gap in the minority spin. r²SCAN puts europium's filled 4f states too high, which often closes a gap, and then makes its magnetic order and spin polarisation unreliable. In that functional the crystal's electrons nearly fill whole bands, so the real one may well be a semiconductor.", "Spin–orbit coupling takes the ground state's density of states at the Fermi level from 0.36 to 0.99 per eV per atom. So large a change may come from a sharp peak, and is then unreliable."]}}